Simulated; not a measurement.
{"series": "Wet etching by OH⁻, with 3 further water molecules: MO₂(OH)–OMO₂OH", "what_changes": "the element M", "about": "These values are gathered from the members' own records, and the series may have further members that aren't given here. A pair of members is compared in the methods that have both. The methods disagree on it if two put it in opposite orders, each by more than any stated margin, and it's otherwise too close to tell if one is within that margin. Signs are counted likewise. A percentage is null where the mean size is within the margin. Agreement between methods doesn't show that they're right.", "quantities": [{"quantity": "the free-energy barrier at 25 °C, in kJ/mol, as the largest rise from the separate reactants, their complex or an intermediate", "methods_and_checks": ["Each cluster is a free molecule, whose name gives the bond that breaks after a dash, or as atoms 1 and 2 of its SMILES, and one step's rate isn't a film's etch rate. The functionals' values are def2-TZVPD single points by PySCF 2.15.1, in SMD water unless another continuum is named, on B3LYP-D4's structures, which a learned potential proposed, and with B3LYP-D4's vibrations. Any CCSD(T) is Psi4 1.11's DLPNO, with MP2's correction to the basis limit and ωB97M-V's solvation. The separate reactants are the cluster alone, and the etchant with its waters, each at 1 mol/L but for water, which is pure. Every method's barrier is along the path whose top is the lowest found by ωB97M-V, though it may start from a minimum beside that path, and every method's highest free energy is on that same path, which needn't be the lowest by the other methods. These calculations missed their check against measurements. ωB97M-V's barriers are 13 kJ/mol (17%) off on average for molecules in water, and order 49 of 53 clearly different pairs rightly, but its differences are about as far off as the measured ones are large. Against films' etch rates it's 27 kJ/mol (30%) off for Si, Ge and their compounds, and 44 (54%) too low for metals' oxides. It orders only 24 of 35 clear pairs of films rightly, and wrongly makes nitride faster than silica in dilute HF, and Ge slower than Si in H₂O₂.", "A metal starts with at most four neighbours here, fewer than it has in many solids, and so may react far more easily than its film. Its levels include its uptake of water, which is taken to be fast, so they aren't like for like with a nonmetal's. It can take up only the case's own few waters, which it shares with any second metal, so it may still have too few.", "Water's own path also runs in such a bath, so a barrier above water's doesn't mean that this etchant slows the step."], "members": [{"member": "MoO₂(OH)–OMoO₂OH", "note": "Hydrolysis.", "ωB97M-V": 29.8, "PBE0-D3(BJ)": 16.6, "LC-ωPBE-D3(BJ)": 26.6, "CCSD(T)": 46.4, "ωB97M-V in C-PCM": 38.9}, {"member": "WO₂(OH)–OWO₂OH", "note": "Hydrolysis. Its record lists a doubt.", "ωB97M-V": 35.6, "PBE0-D3(BJ)": 41.1, "r²SCAN-D4": 34.9, "LC-ωPBE-D3(BJ)": 37.1, "CCSD(T)": 46.9, "ωB97M-V in C-PCM": 31.9}]}, {"quantity": "the path's highest free energy above the separate reactants at 25 °C, in kJ/mol", "methods_and_checks": ["Each cluster is a free molecule, whose name gives the bond that breaks after a dash, or as atoms 1 and 2 of its SMILES, and one step's rate isn't a film's etch rate. The functionals' values are def2-TZVPD single points by PySCF 2.15.1, in SMD water unless another continuum is named, on B3LYP-D4's structures, which a learned potential proposed, and with B3LYP-D4's vibrations. Any CCSD(T) is Psi4 1.11's DLPNO, with MP2's correction to the basis limit and ωB97M-V's solvation. The separate reactants are the cluster alone, and the etchant with its waters, each at 1 mol/L but for water, which is pure. Every method's barrier is along the path whose top is the lowest found by ωB97M-V, though it may start from a minimum beside that path, and every method's highest free energy is on that same path, which needn't be the lowest by the other methods. These calculations missed their check against measurements. ωB97M-V's barriers are 13 kJ/mol (17%) off on average for molecules in water, and order 49 of 53 clearly different pairs rightly, but its differences are about as far off as the measured ones are large. Against films' etch rates it's 27 kJ/mol (30%) off for Si, Ge and their compounds, and 44 (54%) too low for metals' oxides. It orders only 24 of 35 clear pairs of films rightly, and wrongly makes nitride faster than silica in dilute HF, and Ge slower than Si in H₂O₂.", "A metal starts with at most four neighbours here, fewer than it has in many solids, and so may react far more easily than its film. Its levels include its uptake of water, which is taken to be fast, so they aren't like for like with a nonmetal's. It can take up only the case's own few waters, which it shares with any second metal, so it may still have too few.", "Water's own path also runs in such a bath, so a barrier above water's doesn't mean that this etchant slows the step."], "members": [{"member": "MoO₂(OH)–OMoO₂OH", "ωB97M-V": -63.3, "PBE0-D3(BJ)": -71.2, "LC-ωPBE-D3(BJ)": -59.8, "CCSD(T)": -51.1, "ωB97M-V in C-PCM": -91.9}, {"member": "WO₂(OH)–OWO₂OH", "ωB97M-V": -82.9, "PBE0-D3(BJ)": -70.9, "r²SCAN-D4": -87.9, "LC-ωPBE-D3(BJ)": -78.0, "CCSD(T)": -70.5, "ωB97M-V in C-PCM": -130.2}]}]}